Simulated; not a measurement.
{"formula": "In3AlSb4", "space_group": "I-42m", "property": "lattice thermal conductivity", "of": {"temperature_K": 300}, "method": {"name": "the phonons' Boltzmann equation with three-phonon, four-phonon and isotope scattering, and wave-like tunnelling between branches, on forces from r²SCAN+rVV10", "program": "The DFT code, phono3py 4.13 and FourPhonon 1.3, with our own scripts for the force constants", "known_error": "In our test of r²SCAN near 300 K on 44 crystals that are bonded in three dimensions, it lay typically 13% above single crystals' measured values and 50% above polycrystals', and one in ten was off by a factor of 2."}, "notes": ["In and Al are ordered here on sites with like surroundings, over which a real sample may mix them at random. The conductivity is the ordered model's. Scattering by disorder is left out, so the disordered alloy's may be several times lower, above all where it mixes unlike masses.", "The conductivity is a mean over directions, for the perfect lattice as it is at 0 K, whether or not that survives to this temperature.", "The force constants were fitted to the forces in 140 randomly displaced supercells, with Born charges found by perturbation theory with r²SCAN.", "The strongest bonds set the cubic forces' share, which says little of a loosely held atom.", "The carriers' medians are weighted by the heat that each mode carries, and that of the free path needn't be the product of the other two. These medians follow whichever modes still carry the heat, so more scattering can raise them.", "Branches are counted from the lowest at each wavevector.", "The phonons' mesh has 1,210 wavevectors, and a listed mode's share of the heat is that of all its equivalent wavevectors together. The modes nearest Γ also stand for the longer waves that the mesh misses, so their shares, and those of the lowest frequencies, depend on the mesh. The four-phonon rates are sampled at random, so the lifetime and share of a mode that is scattered mostly that way can be far off.", "Tunnelling between branches is in the conductivity, and is left out of the shares of the heat and of the medians. Tunnelling isn't calculated again for any figure in grains, with one isotope or without four-phonon scattering.", "The grains' walls are taken to scatter every phonon.", "Wavevectors q are in the reciprocal axes of the conventional cell.", "The values leave out spin–orbit coupling.", "The remaining notes are on the crystal's structure and ground state.", "Without spin–orbit coupling, a narrow gap in r²SCAN+rVV10 of a compound of Sb, Te, Hg or Tl can be too wide as well as too narrow.", "With spin–orbit coupling a gap in r²SCAN+rVV10 is usually too narrow, so it needn't be nearer the real one than the gap without."], "structure": {"cell": {"a": 6.425, "c": 12.845}, "sites": [["In", "2a", 0, 0, 0], ["In", "4d", 0, 0.5, 0.25], ["Al", "2b", 0, 0, 0.5], ["Sb", "8i", 0.2395, 0.2395, 0.3792]], "relaxed_in": "r²SCAN+rVV10", "starting_structure": "a guess, made by putting other elements into another crystal's structure, and relaxing or resizing it with learned potentials"}, "values": {"conductivity_W_per_m_K": 11, "conductivity_by_axis_W_per_m_K": {"a": 12, "b": 12, "c": 10}, "isotopically_pure_conductivity_W_per_m_K": 11, "conductivity_in_100_nm_grains_W_per_m_K": 3.8, "lattice_thermal_diffusivity_mm2_per_s": 9.4, "isochoric_heat_capacity_MJ_per_m3_K": 1.19, "heat_carriers": {"median_free_path_nm": 310, "median_speed_km_per_s": 2.0, "median_lifetime_ps": 180, "percent_of_heat_capacity_that_carries_half_the_heat": 0.66}, "frequency_below_which_heat_is_carried_cm-1": {"50%": 28, "90%": 63}, "percent_of_heat_by_frequency_cm-1": {"0 to 20": 31, "20 to 30": 24, "30 to 40": 21, "40 to 50": 8, "50 to 60": 4, "60 to 70": 3, "70 to 80": 1, "80 to 90": 2, "90 to 100": 1, "over 100": 4}, "percent_of_heat_by_branch": {"1": 29, "2": 30, "3": 22, "4": 3, "5": 2, "6": 3, "7 to 24": 12}, "modes_that_carry_the_most_heat": [{"branch": 3, "at": "q = (1/11, 0, 0)", "equivalent_wavevectors": 4, "frequency_cm-1": 17, "speed_km_per_s": 3.6, "lifetime_ps": 450, "percent_of_heat": 4.8}, {"branch": 3, "at": "q = (1/11, 0, 1/5)", "equivalent_wavevectors": 8, "frequency_cm-1": 27, "speed_km_per_s": 3.7, "lifetime_ps": 210, "percent_of_heat": 4.4}, {"branch": 2, "at": "q = (1/11, 0, 0)", "equivalent_wavevectors": 4, "frequency_cm-1": 11, "speed_km_per_s": 2.3, "lifetime_ps": 960, "percent_of_heat": 4.0}, {"branch": 1, "at": "q = (1/11, 0, 0)", "equivalent_wavevectors": 4, "frequency_cm-1": 11, "speed_km_per_s": 2.3, "lifetime_ps": 920, "percent_of_heat": 3.9}, {"branch": 3, "at": "q = (1/11, 1/11, 0)", "equivalent_wavevectors": 4, "frequency_cm-1": 26, "speed_km_per_s": 3.8, "lifetime_ps": 300, "percent_of_heat": 3.0}, {"branch": 2, "at": "q = (1/11, 0, 1/5)", "equivalent_wavevectors": 8, "frequency_cm-1": 17, "speed_km_per_s": 2.3, "lifetime_ps": 340, "percent_of_heat": 2.7}, {"branch": 1, "at": "q = (1/11, 0, 1/5)", "equivalent_wavevectors": 8, "frequency_cm-1": 12, "speed_km_per_s": 1.6, "lifetime_ps": 550, "percent_of_heat": 2.2}, {"branch": 3, "at": "q = (0, 0, 1/5)", "equivalent_wavevectors": 2, "frequency_cm-1": 19, "speed_km_per_s": 3.6, "lifetime_ps": 350, "percent_of_heat": 2.1}], "heat_capacity_weighted_anharmonic_linewidth_percent_of_frequency": 0.81, "cubic_forces_at_classical_thermal_displacements_percent_of_harmonic": 18, "four_phonon_percent_of_heat_carrying_phonons_scattering": 20, "tunnelling_percent_of_conductivity": 1}, "ground_state": {"method": "r²SCAN+rVV10", "program": "dft", "energy_above_hull_meV_per_atom": 1, "magnetic_order": "none"}, "notes_on_the_results": {"notes": ["The conductivity would be 30% higher without four-phonon scattering, and 1% lower in the relaxation-time approximation.", "Our own correction for the longest sound waves, which phono3py's mesh samples poorly, gives 14% of the conductivity.", "A separate calculation of its harmonic spectrum, by frozen waves, found no imaginary mode at its own wavevectors."]}, "run_times": {"this_property": ["Drawing of randomly displaced supercells: 1 s on 4 vCPUs (AMD EPYC).", "r²SCAN+rVV10 single point, 128 runs: from 8 s (24 atoms, 12 k-points) to 25 s (40 atoms, 16 k-points) on 16 vCPUs (AMD EPYC), summing to 28 min.", "r²SCAN+rVV10 single point, 16 runs (24 atoms, 9 k-points): 10 to 26 s each on 4 vCPUs, summing to 5.4 min.", "r²SCAN DFPT permittivity and Born charges with their ground state (8 atoms, 147 k-points, 147-point k-mesh for the density and further k-points of its own for the field's response): 44 s on 16 vCPUs (AMD EPYC).", "phono3py and FourPhonon, phonon Boltzmann transport with three-phonon scattering and randomly sampled four-phonon processes, after a fit of force constants to given forces (8 atoms, 1,210 three-phonon q-points): 3.0 min on 16 vCPUs (Intel Xeon).", "Together these used 8.8 vCPU-hours."]}}